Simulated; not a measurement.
{"property": "local vibrational modes of a defect", "host": "rhombohedral LaAlO₃", "formula": "LaAlO3", "defect": "N on a site of O paired with N on a site of O", "symbol": "N_O–N_O", "charge": "+3", "space_group_of_the_host": "R-3c", "series": ["Local modes of N on a site of O paired with another defect, in rhombohedral LaAlO₃", "Local modes of N_O–N_O in rhombohedral LaAlO₃, by charge", "Local modes of N_O–N_O(+3) across hosts"], "method": "Every value is calculated by DFT, and not measured, in the plane-wave PAW program VASP 6.6.1, and is in the meta-GGA r²SCAN unless it's under another method's name. The cell has 80 sites, on the lattice of r²SCAN in our DFT code, with one mean-value k-point, a cutoff of 500 eV and the PAW files Al, La_GW, N_GW_new and O_GW_new. Its charge has a uniform background, and its forces no correction for that. Each run began with a rough one in PBEsol, from neutral atoms, whose mismatch in charge can set off a BRMIX warning there. The form and spin that it starts from were the lowest at this charge in HSE06, in a search of many sites, shapes and spins in our DFT code, on an earlier build, in which this charge is stable for some Fermi levels. That leaves out states whose carrier spreads into the host's bands. Such a search misses a lower form in about 4% of cases. r²SCAN relaxed that start, and moved each light atom (N#2 and N#1) by ±0.02 Å along three axes. The other force constants began as the perfect supercell's in r²SCAN, with guessed springs for new bonds. Those that a local mode needs were then calculated, by further moves along it, until at least 95% of it lay along calculated moves. That analysis is by our own code. To compare methods, the screened hybrid HSE06 and the GGAs PBEsol and RPBE were each set to relax the defect in that cell, and to move it there along the highest of those modes, up to three (only the highest of a degenerate set), allowing for a small change in their shape. All keep that one lattice. Each method's own would change its values. There is no dispersion term, spin–orbit coupling, temperature or zero-point expansion of the lattice.", "lab_check": "For modes of heavier atoms, r²SCAN passed a check against 45 measured lines in semiconductors, with none in an oxide. It found no mode for one. Its harmonic values of the rest were 2.0% off on average and 9% at worst, and its changes between defects in one host were 8% off, with the right sign in 269 of the 270 that were over 3%. HSE06 was about 2% off, and PBEsol and RPBE 3 to 4% too low. Over both H and heavier atoms, 45 isotope shifts were 4.6% off. Most of the measured lines were read in abstracts, reviews and tables, and no mode in a gap of the host's bands was among them.", "known_error": "In 95 defects in oxides, nitrides and other crystals with wide gaps, a cell of about twice this size changed local modes by 0.5% on average and 2.6% at most, but for one that relaxed otherwise. A 2×2×2 k-mesh changed those of about 120 defects by 0.2% on average and 3% at most. Harder PAW files at 950 eV changed 115 defects' modes by 0.5% on average and 7% at most. Moving every atom changed three defects' by at most 0.2%. A mode near a band's edge can count as local in one cell and not in another, and one can be missed if it's weakly localised, above all in a gap, or if it lies mostly on a displaced neighbour. Under 1,000 cm⁻¹ HSE06's values, which come from its forces, are now and then rough. ", "definitions": "A local mode here lies outside the perfect crystal's phonon bands (over 1% above their top, or in a gap and 2.5% clear of them), and has at least 30% of its kinetic energy on the light atoms and their neighbours. The defect's other atoms may have modes of their own, which are given apart, and only where they were calculated and lie over 2% above the bands. The point group is that of the atoms within about 3 Å of the defect, to 0.05 Å. Modes that it makes degenerate are given as one, at their mean, since the cell's shape and its k-points can split them, and can lower the point group too. Wavenumbers are harmonic unless they're called anharmonic, and are for each element's commonest isotope. Whether a mode shows in infrared absorption or Raman scattering isn't calculated. A light atom's force constants and own wavenumbers are with every other atom held, along its three principal axes, and aren't lines of a spectrum. Its quartiles are those of the wavenumbers among which its kinetic energy along that axis is shared once all atoms move. Inside the host's bands these are rough, since they rest mostly on the perfect crystal's force constants, and are no sharp lines. A small v is a vacancy.", "structure_in_r²SCAN": {"shape": "One N lies on a 6-fold site of O, with 1 N at 1.18 Å, 2 Al at 1.99 to 2.37 Å, 1 O at 2.55 Å and 2 La at 2.74 to 2.77 Å. One N lies between the sites, with 1 N at 1.18 Å, 1 Al at 1.90 Å, 2 O at 2.42 to 2.43 Å and 2 La at 2.52 to 2.56 Å. A 6-fold site of O is empty, 2.73 Å from the N and 1.55 Å from the N. Those two atoms are 1.18 Å apart.", "point_group": "C1", "atoms_Å": {"N#1": "0.000 0.000 0.000", "N#2": "-0.079 -0.683 0.963", "Al#3": "1.778 -0.949 1.238", "Al#4": "-1.482 0.732 -1.111", "La#5": "-1.530 0.810 2.385", "La#6": "-1.498 -2.580 -0.016", "La#7": "1.440 2.326 0.070", "La#8": "1.429 -0.921 -2.190"}, "largest_force_left_eV/Å": 0.008}, "electrons_in_r²SCAN": {"net_spin_μB": 1, "moments_in_the_atoms'_spheres_μB": {"N#1": 0.33, "N#2": 0.27}, "least_gap_within_one_spin_at_the_k_point_eV": 1.39, "energies_of_other_net_spins_above_it_unrelaxed_eV": {"3 μB": 2.35}}, "top_of_the_host's_phonon_bands_in_r²SCAN": "767 cm⁻¹, from the force constants of a perfect cell of 160 sites. Those lack the long-range field of the longest longitudinal optical waves, which may lie higher, or in a gap. Without that field a gap among the optical bands can also close, and a mode in it then isn't listed.", "local_modes": [{"r²SCAN_wavenumber_cm⁻¹": 1859, "degeneracy": 1, "lies": "143% above the host's phonon bands", "motion": "It mainly stretches N#2–N#1.", "shares_of_its_kinetic_energy": {"N#1": 0.52, "N#2": 0.48}, "moves_for_a_longest_of_1": {"N#1": "0.05 0.58 -0.81", "N#2": "-0.07 -0.56 0.78"}, "changes_of_bonds_with_those_moves": {"N#1–N#2": 1.96, "N#2–Al#3": -0.11, "N#2–La#5": -0.15, "N#2–La#6": -0.15, "N#1–Al#4": -0.64, "N#1–La#7": -0.49, "N#1–La#8": -0.47}, "direction_of_N#1's_move": "35° from the c axis", "isotopes_in_r²SCAN": [{"change": "¹⁵N in place of ¹⁴N at N#2 and N#1", "wavenumber_cm⁻¹": 1796, "shift_cm⁻¹": -62.8}], "by_method_cm⁻¹": {"r²SCAN": 1859, "HSE06": 1992, "PBEsol": 1798, "RPBE": 1768}, "methods'_range_as_%_of_their_mean": 12.1}], "light_atoms_in_r²SCAN": [{"atom": "N#2", "neighbours_Å": {"N#1": 1.183, "Al#3": 1.896, "La#5": 2.521, "La#6": 2.564}, "principal_axes": [{"axis": "-0.06 -0.58 0.81", "force_constant_eV/Å²": 87.1, "own_wavenumber_cm⁻¹": 1301, "quartiles_cm⁻¹": [200, 500, 1860]}, {"axis": "-1.00 0.09 0.00", "force_constant_eV/Å²": 14.6, "own_wavenumber_cm⁻¹": 532, "quartiles_cm⁻¹": [330, 580, 670]}, {"axis": "0.07 0.81 0.58", "force_constant_eV/Å²": 6.12, "own_wavenumber_cm⁻¹": 345, "quartiles_cm⁻¹": [270, 350, 380]}]}, {"atom": "N#1", "neighbours_Å": {"N#2": 1.183, "Al#4": 1.991, "La#7": 2.736, "La#8": 2.772}, "principal_axes": [{"axis": "-0.04 -0.58 0.82", "force_constant_eV/Å²": 93.8, "own_wavenumber_cm⁻¹": 1350, "quartiles_cm⁻¹": [210, 1860, 1860]}, {"axis": "-1.00 0.00 -0.05", "force_constant_eV/Å²": 8.54, "own_wavenumber_cm⁻¹": 407, "quartiles_cm⁻¹": [350, 410, 420]}, {"axis": "-0.03 0.82 0.58", "force_constant_eV/Å²": 4.75, "own_wavenumber_cm⁻¹": 304, "quartiles_cm⁻¹": [230, 260, 350]}]}], "bonds_by_method_Å": {"N#1–N#2": {"r²SCAN": 1.183, "HSE06": 1.171, "PBEsol": 1.194, "RPBE": 1.199}}, "host_crystal": {"primitive_cell_Å": ["-2.6844 1.5498 4.3704", "-2.6844 -1.5498 -4.3704", "0.0000 -3.0997 4.3704"], "supercell_matrices": {"80 sites": [[0, 0, 2], [2, 0, 0], [0, 2, 0]]}}, "run_times": ["r²SCAN relaxation, force constants and local modes, in VASP, in the small cell (80 atoms): 6,740 s on 16 vCPUs (Intel Xeon).", "HSE06 relaxation and displacements, in VASP, in the small cell (80 atoms): 7,447 s on 32 vCPUs (Intel Xeon).", "PBEsol relaxation and displacements, in VASP, in the small cell (80 atoms): 2,370 s on 16 vCPUs (AMD EPYC).", "RPBE relaxation and displacements, in VASP, in the small cell (80 atoms): 2,089 s on 16 vCPUs (Intel Xeon).", "r²SCAN single point at another spin, in VASP, in the small cell (80 atoms): 409 s on 16 vCPUs (AMD EPYC)."]}